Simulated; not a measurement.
{"property": "cleavage with guests", "host": "RuAl", "host_structure": "B2", "plane": "(1 1 0)", "guest": "Ta on Ru sites", "coverage": "1.99 per nm², which is 1 in 4 of the plane's own cells", "series": ["The cleavage of B2 RuAl on (1 1 0), with guests on Ru sites, 1 in 4 cells", "The cleavage of B2 RuAl on (1 1 0), with Ta on Ru sites"], "definition": "The guests lie in an ordered sheet at the cut. The work of separation is the energy to part the crystal at a cut, per unit area, and so is the sum of the two new faces' energies. The rigid one moves the two sides apart with no atom relaxed, and the traction is its slope with the opening. The relaxed work's change for each guest is the guest's energy on the new face less that in the crystal, which is the segregation energy in Rice and Wang's theory of embrittlement. A negative one weakens the crystal. The number of guests is fixed, as in a fast fracture, and every cell is neutral. The relaxed work takes them from their lowest form in the crystal to their lowest on a face, and the rigid one parts the crystal as it has relaxed around them. The rigid values are those of one cut. The cut one layer further along, or one that leaves the guests on the other half, can be weaker. Other defects of the same atoms in the crystal, such as an interstitial guest beside a vacancy, weren't searched, and may be lower. The z axis is the plane's normal, so a slab's upper face is (1 1 0).", "method": "r²SCAN in VASP 6.6.1 (a patched build), on 56 sites that are 14.8 Å thick, in a cell of 7.30 × 7.30 Å at 71°, with about 12.5 Å of vacuum once they're apart. The learned potential PET-MAD ranked the plane's cuts, of which r²SCAN's lowest was taken, and searched the clean faces for a reconstruction in this cell. It then relaxed the guest from the faces' outermost Ru sites, and from each sort of Ru site in the crystal, in 23 relaxations. r²SCAN relaxed the lowest forms, and every value and structure here is DFT's. In the crystal the plane's lattice and the cell's lean were held, and its height relaxed on the coarser mesh, so the traction at no opening isn't quite zero. Moments were tried with the guest in the crystal. In the guest's relaxations, the host's own atoms were given moments only on a face whose clean form has some. Proposed forms in which a layer peels off were left out, since in a metastable crystal they begin another phase. So were clean faces on which the search's heat or hard shakes had put an atom on another element's site, or sunk one metal below another, which takes diffusion. The slab's middle, with 8 of its atoms, was held as in the crystal. The rest was relaxed on 12 k-points, and the energy is on 32 k-points, with Methfessel–Paxton smearing of 0.2 eV and, where its faces differ, a dipole correction. A relaxation had that only if the slab has a gap and its two vacuum levels differ by over 1 eV. The closed cell has the same points in the plane, and its cut was opened by lengthening its third vector, with fewer points along that as it opens, which can move the curve's tail by up to 3% of the work. All values are from plane waves to 600 eV and the PAW datasets Ru_sv_GW, Al and Ta_sv_GW. Stresses were corrected for the basis's Pulay stress. Moments, parallel on each face, were tried on any d elements among the atoms that lose bonds. A magnetic state is given if it's over 4 meV lower, so where moments are just setting in, a traction can be too high by a few per cent of the peak. PBEsol, RPBE and r²SCAN+rVV10 repeated the key energies, and the traction at r²SCAN's peak, as single points on its structures, strained to their own lattices, but for r²SCAN+rVV10, which is on r²SCAN's. The other functionals had the starting moments of r²SCAN's magnetic states, and tried no others. Bader's charges are from critic2. Neighbours are listed out to 3.15 Å, or to 1.22 times the nearest one's distance if that is more, and gaps are those on the k-mesh. There is no spin–orbit coupling, zero-point motion or temperature.", "known_errors": "Values of this sort haven't been checked against measurements. In a few tests, a finer k-mesh, a thicker slab or single points in a second code, our DFT code, moved a guest's change in the relaxed work by about 0.01 eV, or under 1% of its cell's work. A harder search of 9 random cases moved none by over 0.01 eV. Those forms are included, but a face, or a guest on a site, may have a lower one too. The changes in the rigid work and the traction depend far more on the guest's form, and on how it lies to the cut: with N in AlN, two equally low forms give the first as 0.0 and −1.0 eV. ", "doubts": ["Some of these results are doubtful; see the notes after them."], "change_in_the_relaxed_work_eV_per_guest": {"r2SCAN": -0.32, "PBEsol": -0.54, "RPBE": -0.37, "r2SCAN+rVV10": -0.35}, "agreement_on_that_change": "The methods agree on the sign. They span 0.22 eV, or 56% of their mean size.", "change_in_the_relaxed_work_percent": {"r2SCAN": -2.1, "PBEsol": -3.4, "RPBE": -2.8, "r2SCAN+rVV10": -2.1}, "change_in_the_rigid_work_eV_per_guest": {"r2SCAN": 0.3, "PBEsol": 0.23, "RPBE": 0.29, "r2SCAN+rVV10": 0.29}, "change_in_the_peak_traction_percent": {"r2SCAN": -1.7, "PBEsol": -1.0, "RPBE": -0.6, "r2SCAN+rVV10": -1.7}, "agreement_on_the_traction's_change": "A method is within 1.5 percentage points of zero, so the sign is unsure. The methods span 1.1 percentage points, or 88% of their mean size.", "relaxed_work_of_separation_J_per_m2": {"with_guests": {"r2SCAN": 4.77, "PBEsol": 4.89, "RPBE": 4.01, "r2SCAN+rVV10": 5.32}, "clean": {"r2SCAN": 4.87, "PBEsol": 5.06, "RPBE": 4.12, "r2SCAN+rVV10": 5.44}}, "peak_traction_GPa": {"with_guests": {"r2SCAN": 34.7, "PBEsol": 34.5, "RPBE": 29.9, "r2SCAN+rVV10": 36.0}, "clean": {"r2SCAN": 35.3, "PBEsol": 34.9, "RPBE": 30.1, "r2SCAN+rVV10": 36.6}}, "cut": {"bonds_broken_in_the_cell": "16 Ru–Al of 2.58 Å, 8 Ru–Ru of 2.98 Å, 8 Al–Al of 2.98 Å", "outermost_atoms": "4 Ru + 4 Al on both faces", "gap_between_its_atomic_planes_ang": 2.11}, "perfect_crystal_r2SCAN": {"space_group": "Pm-3m (221)", "conventional_cell_to_which_the_indices_refer": {"a_ang": 2.981}, "atoms": [{"element": "Ru", "neighbours_ang": "8 Al at 2.582, 6 Ru at 2.981", "bader_charge_e": -2.05}, {"element": "Al", "neighbours_ang": "8 Ru at 2.582, 6 Al at 2.981", "bader_charge_e": 2.05}]}, "guest_in_the_crystal_r2SCAN": {"distance_from_the_cut's_middle_ang": 1.07, "neighbours_ang": "2 Ru at 2.742, 8 Al at 2.798, 2 Ru at 2.815, 2 Ru at 2.829", "bader_charge_e": 0.85, "expansion_along_the_normal_ang": 0.09, "starts_on_the_coarser_mesh": [{"start": "one of the search's", "ended": "as the one given"}], "structure": {"cell_ang": [[5.962, -4.216, 0.0], [5.962, 4.216, 0.0], [0.0, -2.108, 14.843]], "atoms_ang": ["Ru 0.000 1.993 0.927", "Al -1.584 -0.004 1.247", "Ru 0.000 4.213 3.167", "Al -1.476 2.098 3.161", "Ru 0.000 6.321 5.291", "Al -1.463 4.218 5.329", "Ru 0.000 8.434 7.431", "Al -1.481 6.325 7.398", "Ru 0.000 10.542 9.556", "Al -1.475 8.425 9.557", "Ru 0.000 12.762 11.795", "Al -1.485 10.540 11.653", "Al -1.604 12.463 13.786", "Ru 2.980 2.107 1.076", "Al 1.584 -0.004 1.247", "Ru 2.940 4.214 3.253", "Al 1.476 2.098 3.161", "Ru 2.985 6.324 5.296", "Al 1.463 4.218 5.329", "Ru 2.985 8.432 7.427", "Al 1.481 6.325 7.398", "Ru 2.940 10.541 9.469", "Al 1.475 8.425 9.557", "Ru 2.980 12.648 11.646", "Al 1.485 10.540 11.653", "Ru 2.742 14.755 13.782", "Al 1.604 12.463 13.786", "Ru 5.962 2.214 0.938", "Al 4.477 -0.001 1.070", "Ru 5.962 4.215 3.218", "Al 4.487 2.114 3.165", "Ru 5.962 6.327 5.283", "Al 4.481 4.214 5.324", "Ru 5.962 8.428 7.439", "Al 4.499 6.321 7.393", "Ru 5.962 10.540 9.504", "Al 4.486 8.442 9.562", "Ru 5.962 12.541 11.784", "Al 4.378 10.543 11.475", "Ru 5.962 14.755 13.782", "Al 4.358 12.832 13.779", "Ru 8.944 2.107 1.076", "Al 7.447 -0.001 1.070", "Ru 8.984 4.214 3.253", "Al 7.437 2.114 3.165", "Ru 8.939 6.324 5.296", "Al 7.443 4.214 5.324", "Ru 8.939 8.432 7.427", "Al 7.425 6.321 7.393", "Ru 8.984 10.541 9.469", "Al 7.438 8.442 9.562", "Ru 8.944 12.648 11.646", "Al 7.546 10.543 11.475", "Ru 9.182 14.755 13.782", "Al 7.566 12.832 13.779", "Ta 0.000 14.755 13.782"]}}, "guest_on_a_face_r2SCAN": {"face": "upper", "height_over_the_host's_outermost_atom_ang": -0.27, "neighbours_ang": "1 Ru at 2.569, 1 Ru at 2.582, 2 Al at 2.690, 2 Ru at 2.718, 4 Al at 2.839", "bader_charge_e": 0.79, "moment_muB": 0.0, "work_function_eV": {"upper_face": 4.63, "lower_face": 4.79}, "moment_muB_per_cell": 1.7, "starts_on_the_coarser_mesh": [{"start": "one of the search's", "ended": "as the one given"}, {"start": "one of the search's", "energy_eV": 0.0}], "structure": {"cell_ang": [[5.962, -4.216, 0.0], [5.962, 4.216, 0.0], [0.0, 0.0, 25.1]], "atoms_ang": ["Ru 0.000 2.108 6.254", "Al -1.490 0.005 6.290", "Ru 0.000 4.217 8.370", "Al -1.490 2.108 8.353", "Ru 0.000 6.324 10.465", "Al -1.489 4.219 10.470", "Ru 0.000 8.431 12.574", "Al -1.490 6.324 12.574", "Ru 0.000 10.539 14.717", "Al -1.477 8.421 14.716", "Ru 0.000 12.830 17.027", "Al -1.463 10.539 16.823", "Al -1.622 12.437 19.000", "Ru 2.990 2.108 6.259", "Al 1.491 0.005 6.290", "Ru 2.981 4.216 8.373", "Al 1.491 2.108 8.353", "Ru 2.985 6.324 10.459", "Al 1.490 4.219 10.470", "Ru 2.981 8.431 12.574", "Al 1.491 6.324 12.574", "Ru 2.928 10.540 14.643", "Al 1.478 8.421 14.716", "Ru 2.980 12.648 16.822", "Al 1.464 10.539 16.823", "Ru 2.712 14.753 18.916", "Al 1.623 12.437 19.000", "Ru 5.962 2.108 6.266", "Al 4.472 -0.004 6.290", "Ru 5.962 4.215 8.370", "Al 4.474 2.108 8.365", "Ru 5.962 6.324 10.453", "Al 4.473 4.213 10.470", "Ru 5.962 8.431 12.574", "Al 4.472 6.324 12.574", "Ru 5.962 10.539 14.679", "Al 4.485 8.442 14.715", "Ru 5.962 12.468 17.022", "Al 4.328 10.542 16.597", "Ru 5.962 14.755 18.925", "Al 4.344 12.853 18.995", "Ru 8.935 2.108 6.259", "Al 7.453 -0.004 6.290", "Ru 8.943 4.216 8.373", "Al 7.451 2.108 8.365", "Ru 8.940 6.324 10.459", "Al 7.451 4.213 10.470", "Ru 8.943 8.431 12.574", "Al 7.453 6.324 12.574", "Ru 8.997 10.540 14.643", "Al 7.440 8.442 14.715", "Ru 8.945 12.648 16.822", "Al 7.596 10.542 16.597", "Ru 9.213 14.753 18.916", "Al 7.581 12.853 18.995", "Ta 0.000 14.751 18.733"]}}, "clean_slab_r2SCAN": {"work_function_eV": 4.8, "moment_muB_per_cell": 2.61, "largest_move_from_the_crystal's_sites_ang": 0.04}, "rigid_opening_with_guests_r2SCAN": {"columns": ["opening_ang", "energy_J_per_m2", "traction_GPa", "largest_moment_muB"], "rows": ["0 | 0.0 | 0.01 | –", "0.25 | 0.383 | 26.7 | –", "0.45 | 1.005 | 34.2 | –", "0.54 | 1.314 | 34.7 | 0.28", "0.65 | 1.693 | 34.2 | 0.37", "0.9 | 2.499 | 29.8 | 0.48", "1.4 | 3.674 | 17.6 | 0.51", "2.2 | 4.556 | 6.28 | 0.47", "apart | 4.972 | – | 0.49"]}, "rigid_opening_clean_r2SCAN": {"columns": ["opening_ang", "energy_J_per_m2", "traction_GPa", "largest_moment_muB"], "rows": ["0 | 0.0 | 0.04 | –", "0.25 | 0.389 | 27.1 | –", "0.45 | 1.019 | 34.6 | –", "0.53 | 1.299 | 35.3 | –", "0.65 | 1.712 | 34.2 | 0.27", "0.9 | 2.511 | 29.4 | 0.34", "1.4 | 3.653 | 16.9 | 0.35", "2.2 | 4.492 | 5.88 | 0.33", "apart | 4.876 | – | 0.32"]}, "notes_on_the_results": {"doubts": ["From either of two starts, a single point for PBEsol's value kept under half the moments of the state that it repeats, so it may be another magnetic state's.", "From either of two starts, a single point for RPBE's value kept under half the moments of the state that it repeats, so it may be another magnetic state's.", "r²SCAN gave the host's atoms at the faces moments of up to 0.49 μB, though the crystal isn't a magnet. It tends to overstate metals' magnetism."]}, "run_times": ["r²SCAN relaxation of the crystal, in VASP (2 atoms): 242 s on 16 vCPUs (AMD EPYC).", "a search of cuts and their faces on the learned potential PET-MAD (14 atoms): 96 s on 16 vCPUs (AMD EPYC).", "r²SCAN relaxation of a slab, in VASP, 2 runs (14 atoms): 678 to 755 s each on 16 vCPUs (AMD EPYC, Intel Xeon).", "r²SCAN relaxation of a slab, from a shake, in VASP (14 atoms): 1,520 s on 16 vCPUs (AMD EPYC).", "a search of faces in a wider cell on the learned potential PET-MAD (56 atoms): 302 s on 16 vCPUs (AMD EPYC).", "r²SCAN relaxation of a slab, in VASP, 4 runs (56 atoms): 3,185 to 7,612 s each on 32 vCPUs (AMD EPYC, Intel Xeon).", "r²SCAN relaxation of a slab, from a shake, in VASP (56 atoms): 13,866 s on 32 vCPUs (AMD EPYC).", "a search of a guest's sites on the learned potential PET-MAD (56 atoms): 80 s on 16 vCPUs (Intel Xeon).", "r²SCAN single point of the closed cell, in VASP, 3 runs (56 atoms): 1,090 to 2,026 s each on 32 vCPUs (AMD EPYC).", "r²SCAN single point of a slab, in VASP, 6 runs (56 atoms): 4,129 to 11,036 s each on 32 vCPUs (AMD EPYC, Intel Xeon).", "r²SCAN single point of a partly opened cut, in VASP, 14 runs (56 atoms): 1,841 to 11,532 s each on 32 vCPUs (AMD EPYC, Intel Xeon).", "PBEsol relaxation of the crystal, in VASP (2 atoms): 28 s on 16 vCPUs (AMD EPYC).", "PBEsol single point of the closed cell, in VASP, 2 runs (56 atoms): 920 to 1,825 s each on 32 vCPUs (AMD EPYC, Intel Xeon).", "PBEsol single point of a slab, in VASP, 8 runs (56 atoms): 2,849 to 6,620 s each on 32 vCPUs (AMD EPYC, Intel Xeon).", "PBEsol single point of a partly opened cut, in VASP, 3 runs (56 atoms): 1,486 to 4,624 s each on 32 vCPUs (AMD EPYC).", "RPBE relaxation of the crystal, in VASP (2 atoms): 31 s on 16 vCPUs (AMD EPYC).", "RPBE single point of the closed cell, in VASP, 2 runs (56 atoms): 760 to 1,304 s each on 32 vCPUs (AMD EPYC, Intel Xeon).", "RPBE single point of a slab, in VASP, 8 runs (56 atoms): 4,161 to 10,027 s each on 32 vCPUs (AMD EPYC, Intel Xeon).", "RPBE single point of a partly opened cut, in VASP, 3 runs (56 atoms): 1,496 to 6,634 s each on 32 vCPUs (AMD EPYC).", "r²SCAN+rVV10 single point of the closed cell, in VASP, 2 runs (56 atoms): 1,534 to 1,974 s each on 32 vCPUs (AMD EPYC, Intel Xeon).", "r²SCAN+rVV10 single point of a slab, in VASP, 6 runs (56 atoms): 3,779 to 13,031 s each on 32 vCPUs (AMD EPYC, Intel Xeon).", "r²SCAN+rVV10 single point of a partly opened cut, in VASP, 2 runs (56 atoms): 1,692 to 3,998 s each on 32 vCPUs (Intel Xeon).", "r²SCAN relaxation of the crystal with its guest, in VASP (56 atoms): 4,501 s on 32 vCPUs (AMD EPYC).", "r²SCAN trial of moments, in VASP (56 atoms): 2,874 s on 32 vCPUs (Intel Xeon)."]}